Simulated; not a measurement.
{"series": "Selective deposition: Mo(NtBu)₂(NMe₂)₂ [bis(tert-butylimido)bis(dimethylamido)molybdenum] on a layer of SiMe₂(NMe₂)₂ [bis(dimethylamino)dimethylsilane] on each surface", "what_changes": "the surface", "about": "These values are gathered from the members' own records, and the series may have further members that aren't given here. A pair of members is compared in the methods that have both. The methods disagree on it if two put it in opposite orders, each by more than any stated margin, and it's otherwise too close to tell if one is within that margin. Signs are counted likewise. A percentage is null where the mean size is within the margin. Agreement between methods doesn't show that they're right.", "quantities": [{"quantity": "the whole precursor's adsorption energy on the full layer, in eV", "methods_and_checks": ["Plane-wave PAW DFT on slabs in the DFT code. Learned potentials proposed the structures, r²SCAN+rVV10 converged them, and any other method is a single point on those. Energies have no zero-point terms. Each member has the fastest of its searched reactions, by transition-state theory at 250 °C and 10 Pa, so the sort can change along the series. A product can fall back until its by-product leaves, or until a further step uses it up, which is assumed to take a second. An H atom that splits off an arriving molecule on a metal is assumed not to return. The layer is one packing in a small periodic cell, on an ideal slab, and a missing molecule repeats in every cell. A real layer has a range of gaps, and boundaries and dirt, and can spread aside to make room. A co-reactant can also change it, as by hydrolysing a silane's remaining ligands. So these numbers don't say whether a real film grows. No barrier in a layer has been checked against a measurement. Forty cases on layers were searched again, from another seed and with twice the effort. In r²SCAN+rVV10, 76 bound states moved by 0.06 eV on average (5% of the binding), and three were lower by 0.2 to 0.9 eV. 126 reactions' tops moved by 0.15 eV (13% of their mean distance from the gas's level): 12 were lower by 0.2 to 1.3 eV, and 14 higher by 0.2 to 1.0. So the fastest rate at 250 °C moved over a hundredfold on 17 of 75 faces. Both searches share their potentials and their rules for sites, and can miss the same path. These are calculated steps on ideal slabs, and no forecast of whether or where a film grows, even where the methods agree. A rule that we built on such steps called 22 of 50 published cases of selective deposition rightly (44%), where always saying “no selectivity” gets 25."], "members": [{"member": "amorphous Al₂O₃ with 7.2 OH per nm²", "r²SCAN+rVV10": -0.69, "rev-vdW-DF2": -0.57, "optB88-vdW": -0.97, "HSE06-D3(BJ)": -0.76, "ωB97M-V": -0.83}, {"member": "amorphous SiO₂ with 4.1 OH per nm²", "r²SCAN+rVV10": -0.79, "rev-vdW-DF2": -0.73, "optB88-vdW": -1.14, "HSE06-D3(BJ)": -0.87, "ωB97M-V": -0.9}, {"member": "bare Mo(110)", "r²SCAN+rVV10": -0.77, "rev-vdW-DF2": -0.66, "optB88-vdW": -1.02}, {"member": "bare TiN(100)", "r²SCAN+rVV10": -0.9, "rev-vdW-DF2": -0.71, "optB88-vdW": -1.08}, {"member": "bare W(110)", "r²SCAN+rVV10": -0.78, "rev-vdW-DF2": -0.65, "optB88-vdW": -0.98}], "agreement": {"margin": 0.1, "all methods": {"on_each_member's_sign": {"agree": 5, "disagree": 0}, "on_each_pair's_order": {"agree": 1, "disagree": 0, "too_close_to_tell": 9}}, "rev-vdW-DF2 against r²SCAN+rVV10": {"on_each_member's_sign": {"agree": 5, "disagree": 0}, "on_each_pair's_order": {"agree": 1, "disagree": 0, "too_close_to_tell": 9}, "mean_difference": 0.122, "mean_absolute_difference_as_percent_of_the_mean_size": 15.5, "mean_absolute_difference_in_changes_between_members_as_percent_of_their_mean_size": null}, "optB88-vdW against r²SCAN+rVV10": {"on_each_member's_sign": {"agree": 5, "disagree": 0}, "on_each_pair's_order": {"agree": 1, "disagree": 0, "too_close_to_tell": 9}, "mean_difference": -0.252, "mean_absolute_difference_as_percent_of_the_mean_size": 32.1, "mean_absolute_difference_in_changes_between_members_as_percent_of_their_mean_size": null}, "HSE06-D3(BJ) against r²SCAN+rVV10": {"on_each_member's_sign": {"agree": 2, "disagree": 0}, "on_each_pair's_order": {"agree": 0, "disagree": 0, "too_close_to_tell": 1}, "mean_difference": -0.075, "mean_absolute_difference_as_percent_of_the_mean_size": 10.1, "mean_absolute_difference_in_changes_between_members_as_percent_of_their_mean_size": 10.0}, "ωB97M-V against r²SCAN+rVV10": {"on_each_member's_sign": {"agree": 2, "disagree": 0}, "on_each_pair's_order": {"agree": 0, "disagree": 0, "too_close_to_tell": 1}, "mean_difference": -0.125, "mean_absolute_difference_as_percent_of_the_mean_size": 16.9, "mean_absolute_difference_in_changes_between_members_as_percent_of_their_mean_size": 30.0}}}, {"quantity": "the energy of the fastest reaction's top on the full layer, from the reactants, in eV", "methods_and_checks": ["Plane-wave PAW DFT on slabs in the DFT code. Learned potentials proposed the structures, r²SCAN+rVV10 converged them, and any other method is a single point on those. Energies have no zero-point terms. Each member has the fastest of its searched reactions, by transition-state theory at 250 °C and 10 Pa, so the sort can change along the series. A product can fall back until its by-product leaves, or until a further step uses it up, which is assumed to take a second. An H atom that splits off an arriving molecule on a metal is assumed not to return. The layer is one packing in a small periodic cell, on an ideal slab, and a missing molecule repeats in every cell. A real layer has a range of gaps, and boundaries and dirt, and can spread aside to make room. A co-reactant can also change it, as by hydrolysing a silane's remaining ligands. So these numbers don't say whether a real film grows. No barrier in a layer has been checked against a measurement. Forty cases on layers were searched again, from another seed and with twice the effort. In r²SCAN+rVV10, 76 bound states moved by 0.06 eV on average (5% of the binding), and three were lower by 0.2 to 0.9 eV. 126 reactions' tops moved by 0.15 eV (13% of their mean distance from the gas's level): 12 were lower by 0.2 to 1.3 eV, and 14 higher by 0.2 to 1.0. So the fastest rate at 250 °C moved over a hundredfold on 17 of 75 faces. Both searches share their potentials and their rules for sites, and can miss the same path. These are calculated steps on ideal slabs, and no forecast of whether or where a film grows, even where the methods agree. A rule that we built on such steps called 22 of 50 published cases of selective deposition rightly (44%), where always saying “no selectivity” gets 25."], "members": [{"member": "amorphous Al₂O₃ with 7.2 OH per nm²", "note": "O–H* + Mo(NtBu)₂(NMe₂)₂ → O–Mo(NtBu)₂(NMe₂)* + HNMe₂. Somewhere on its path other bonds changed too, or an inhibitor was pushed up.", "r²SCAN+rVV10": 0.53, "rev-vdW-DF2": 0.8, "optB88-vdW": 0.28, "HSE06-D3(BJ)": 0.53, "ωB97M-V": 0.33}, {"member": "amorphous SiO₂ with 4.1 OH per nm²", "note": "O–H* + Mo(NtBu)₂(NMe₂)₂ → O–Mo(NtBu)₂(NMe₂)* + HNMe₂. Its top is a constrained structure, and no saddle.", "r²SCAN+rVV10": 0.04, "rev-vdW-DF2": 0.33, "optB88-vdW": -0.17, "HSE06-D3(BJ)": 0.17, "ωB97M-V": -0.18}, {"member": "bare Mo(110)", "note": "[C₆H₁₇N₂Si]* + Mo(NtBu)₂(NMe₂)₂ → NMe₂* + [C₆H₁₇N₂Si]Mo(NtBu)₂(NMe₂)*, where the inhibitor's group is in square brackets. Its top is a constrained structure, and no saddle.", "r²SCAN+rVV10": 2.57, "rev-vdW-DF2": 2.93, "optB88-vdW": 2.51}, {"member": "bare TiN(100)", "note": "Mo(NtBu)₂(NMe₂)₂ → Mo(NtBu)₂(NMe₂)* + NMe₂*. Its product has a MoC₁₀H₂₄N₃ with no bond to the face or the layer. Whether that would stay wasn't calculated.", "r²SCAN+rVV10": 0.56, "rev-vdW-DF2": 0.88, "optB88-vdW": 0.38}, {"member": "bare W(110)", "note": "Mo(NtBu)₂(NMe₂)₂ → Mo(NtBu)₂(NMe₂)* + NMe₂*. Its product has a MoC₁₀H₂₄N₃ with no bond to the face or the layer. Whether that would stay wasn't calculated. Somewhere on its path inhibitors have moved across the face, with no barrier calculated for that.", "r²SCAN+rVV10": 2.42, "rev-vdW-DF2": 2.82, "optB88-vdW": 2.57}], "agreement": {"margin": 0.1, "all methods": {"on_each_member's_sign": {"agree": 4, "disagree": 1}, "on_each_pair's_order": {"agree": 8, "disagree": 0, "too_close_to_tell": 2}}, "rev-vdW-DF2 against r²SCAN+rVV10": {"on_each_member's_sign": {"agree": 4, "disagree": 0, "too_close_to_tell": 1}, "on_each_pair's_order": {"agree": 9, "disagree": 0, "too_close_to_tell": 1}, "mean_difference": 0.328, "mean_absolute_difference_as_percent_of_the_mean_size": 26.8, "mean_absolute_difference_in_changes_between_members_as_percent_of_their_mean_size": 4.7}, "optB88-vdW against r²SCAN+rVV10": {"on_each_member's_sign": {"agree": 4, "disagree": 0, "too_close_to_tell": 1}, "on_each_pair's_order": {"agree": 8, "disagree": 0, "too_close_to_tell": 2}, "mean_difference": -0.11, "mean_absolute_difference_as_percent_of_the_mean_size": 13.9, "mean_absolute_difference_in_changes_between_members_as_percent_of_their_mean_size": 13.7}, "HSE06-D3(BJ) against r²SCAN+rVV10": {"on_each_member's_sign": {"agree": 1, "disagree": 0, "too_close_to_tell": 1}, "on_each_pair's_order": {"agree": 1, "disagree": 0}, "mean_difference": 0.065, "mean_absolute_difference_as_percent_of_the_mean_size": 22.8, "mean_absolute_difference_in_changes_between_members_as_percent_of_their_mean_size": 26.5}, "ωB97M-V against r²SCAN+rVV10": {"on_each_member's_sign": {"agree": 1, "disagree": 0, "too_close_to_tell": 1}, "on_each_pair's_order": {"agree": 1, "disagree": 0}, "mean_difference": -0.21, "mean_absolute_difference_as_percent_of_the_mean_size": 73.7, "mean_absolute_difference_in_changes_between_members_as_percent_of_their_mean_size": 4.1}}}, {"quantity": "the whole precursor's adsorption energy on the layer with one molecule missing, in eV", "methods_and_checks": ["Plane-wave PAW DFT on slabs in the DFT code. Learned potentials proposed the structures, r²SCAN+rVV10 converged them, and any other method is a single point on those. Energies have no zero-point terms. Each member has the fastest of its searched reactions, by transition-state theory at 250 °C and 10 Pa, so the sort can change along the series. A product can fall back until its by-product leaves, or until a further step uses it up, which is assumed to take a second. An H atom that splits off an arriving molecule on a metal is assumed not to return. The layer is one packing in a small periodic cell, on an ideal slab, and a missing molecule repeats in every cell. A real layer has a range of gaps, and boundaries and dirt, and can spread aside to make room. A co-reactant can also change it, as by hydrolysing a silane's remaining ligands. So these numbers don't say whether a real film grows. No barrier in a layer has been checked against a measurement. Forty cases on layers were searched again, from another seed and with twice the effort. In r²SCAN+rVV10, 76 bound states moved by 0.06 eV on average (5% of the binding), and three were lower by 0.2 to 0.9 eV. 126 reactions' tops moved by 0.15 eV (13% of their mean distance from the gas's level): 12 were lower by 0.2 to 1.3 eV, and 14 higher by 0.2 to 1.0. So the fastest rate at 250 °C moved over a hundredfold on 17 of 75 faces. Both searches share their potentials and their rules for sites, and can miss the same path. These are calculated steps on ideal slabs, and no forecast of whether or where a film grows, even where the methods agree. A rule that we built on such steps called 22 of 50 published cases of selective deposition rightly (44%), where always saying “no selectivity” gets 25."], "members": [{"member": "amorphous Al₂O₃ with 7.2 OH per nm²", "note": "It binds more strongly beyond a barrier to its entry.", "r²SCAN+rVV10": -1.25, "rev-vdW-DF2": -1.1, "optB88-vdW": -1.63, "HSE06-D3(BJ)": -1.36, "ωB97M-V": -1.41}, {"member": "amorphous SiO₂ with 4.1 OH per nm²", "r²SCAN+rVV10": -0.89, "rev-vdW-DF2": -0.82, "optB88-vdW": -1.27, "HSE06-D3(BJ)": -1.0, "ωB97M-V": -1.0}, {"member": "bare Mo(110)", "r²SCAN+rVV10": -1.52, "rev-vdW-DF2": -1.11, "optB88-vdW": -1.49}, {"member": "bare TiN(100)", "r²SCAN+rVV10": -3.6, "rev-vdW-DF2": -2.89, "optB88-vdW": -3.39}, {"member": "bare W(110)", "r²SCAN+rVV10": -1.12, "rev-vdW-DF2": -0.92, "optB88-vdW": -1.25}], "agreement": {"margin": 0.1, "all methods": {"on_each_member's_sign": {"agree": 5, "disagree": 0}, "on_each_pair's_order": {"agree": 8, "disagree": 1, "too_close_to_tell": 1}}, "rev-vdW-DF2 against r²SCAN+rVV10": {"on_each_member's_sign": {"agree": 5, "disagree": 0}, "on_each_pair's_order": {"agree": 8, "disagree": 0, "too_close_to_tell": 2}, "mean_difference": 0.308, "mean_absolute_difference_as_percent_of_the_mean_size": 18.4, "mean_absolute_difference_in_changes_between_members_as_percent_of_their_mean_size": 26.5}, "optB88-vdW against r²SCAN+rVV10": {"on_each_member's_sign": {"agree": 5, "disagree": 0}, "on_each_pair's_order": {"agree": 8, "disagree": 1, "too_close_to_tell": 1}, "mean_difference": -0.13, "mean_absolute_difference_as_percent_of_the_mean_size": 13.5, "mean_absolute_difference_in_changes_between_members_as_percent_of_their_mean_size": 27.3}, "HSE06-D3(BJ) against r²SCAN+rVV10": {"on_each_member's_sign": {"agree": 2, "disagree": 0}, "on_each_pair's_order": {"agree": 1, "disagree": 0}, "mean_difference": -0.11, "mean_absolute_difference_as_percent_of_the_mean_size": 10.3, "mean_absolute_difference_in_changes_between_members_as_percent_of_their_mean_size": 0.0}, "ωB97M-V against r²SCAN+rVV10": {"on_each_member's_sign": {"agree": 2, "disagree": 0}, "on_each_pair's_order": {"agree": 1, "disagree": 0}, "mean_difference": -0.135, "mean_absolute_difference_as_percent_of_the_mean_size": 12.6, "mean_absolute_difference_in_changes_between_members_as_percent_of_their_mean_size": 13.9}}}, {"quantity": "the energy of the fastest reaction's top on the layer with one molecule missing, from the reactants, in eV", "methods_and_checks": ["Plane-wave PAW DFT on slabs in the DFT code. Learned potentials proposed the structures, r²SCAN+rVV10 converged them, and any other method is a single point on those. Energies have no zero-point terms. Each member has the fastest of its searched reactions, by transition-state theory at 250 °C and 10 Pa, so the sort can change along the series. A product can fall back until its by-product leaves, or until a further step uses it up, which is assumed to take a second. An H atom that splits off an arriving molecule on a metal is assumed not to return. The layer is one packing in a small periodic cell, on an ideal slab, and a missing molecule repeats in every cell. A real layer has a range of gaps, and boundaries and dirt, and can spread aside to make room. A co-reactant can also change it, as by hydrolysing a silane's remaining ligands. So these numbers don't say whether a real film grows. No barrier in a layer has been checked against a measurement. Forty cases on layers were searched again, from another seed and with twice the effort. In r²SCAN+rVV10, 76 bound states moved by 0.06 eV on average (5% of the binding), and three were lower by 0.2 to 0.9 eV. 126 reactions' tops moved by 0.15 eV (13% of their mean distance from the gas's level): 12 were lower by 0.2 to 1.3 eV, and 14 higher by 0.2 to 1.0. So the fastest rate at 250 °C moved over a hundredfold on 17 of 75 faces. Both searches share their potentials and their rules for sites, and can miss the same path. These are calculated steps on ideal slabs, and no forecast of whether or where a film grows, even where the methods agree. A rule that we built on such steps called 22 of 50 published cases of selective deposition rightly (44%), where always saying “no selectivity” gets 25."], "members": [{"member": "amorphous Al₂O₃ with 7.2 OH per nm²", "note": "O–H* + Mo(NtBu)₂(NMe₂)₂ → O–Mo(NtBu)₂(NMe₂)* + HNMe₂. Its top is a constrained structure, and no saddle. Somewhere on its path other bonds changed too, or an inhibitor was pushed up.", "r²SCAN+rVV10": -0.61, "rev-vdW-DF2": -0.31, "optB88-vdW": -0.81, "HSE06-D3(BJ)": -0.72, "ωB97M-V": -0.74}, {"member": "amorphous SiO₂ with 4.1 OH per nm²", "note": "O–H* + Mo(NtBu)₂(NMe₂)₂ → O–Mo(NtBu)₂(NMe₂)* + HNMe₂. Its top is a constrained structure, and no saddle.", "r²SCAN+rVV10": -0.5, "rev-vdW-DF2": -0.32, "optB88-vdW": -0.86, "HSE06-D3(BJ)": -0.57, "ωB97M-V": -0.66}, {"member": "bare Mo(110)", "note": "Mo(NtBu)₂(NMe₂)₂ → Mo(NtBu)(NMe₂)₂* + NtBu*. Somewhere on its path inhibitors have moved across the face, with no barrier calculated for that.", "r²SCAN+rVV10": -1.38, "rev-vdW-DF2": -0.93, "optB88-vdW": -1.3}, {"member": "bare TiN(100)", "note": "Mo(NtBu)₂(NMe₂)₂ → Mo(NtBu)₂(NMe₂)* + NMe₂*.", "r²SCAN+rVV10": -1.9, "rev-vdW-DF2": -1.25, "optB88-vdW": -1.78}, {"member": "bare W(110)", "note": "Mo(NtBu)₂(NMe₂)₂ → Mo(NtBu)₂(NMe₂)* + NMe₂*. Somewhere on its path inhibitors have moved across the face, with no barrier calculated for that.", "r²SCAN+rVV10": -3.47, "rev-vdW-DF2": -2.77, "optB88-vdW": -2.99}], "agreement": {"margin": 0.1, "all methods": {"on_each_member's_sign": {"agree": 5, "disagree": 0}, "on_each_pair's_order": {"agree": 9, "disagree": 0, "too_close_to_tell": 1}}, "rev-vdW-DF2 against r²SCAN+rVV10": {"on_each_member's_sign": {"agree": 5, "disagree": 0}, "on_each_pair's_order": {"agree": 9, "disagree": 0, "too_close_to_tell": 1}, "mean_difference": 0.456, "mean_absolute_difference_as_percent_of_the_mean_size": 29.0, "mean_absolute_difference_in_changes_between_members_as_percent_of_their_mean_size": 19.2}, "optB88-vdW against r²SCAN+rVV10": {"on_each_member's_sign": {"agree": 5, "disagree": 0}, "on_each_pair's_order": {"agree": 9, "disagree": 0, "too_close_to_tell": 1}, "mean_difference": 0.024, "mean_absolute_difference_as_percent_of_the_mean_size": 15.8, "mean_absolute_difference_in_changes_between_members_as_percent_of_their_mean_size": 27.7}, "HSE06-D3(BJ) against r²SCAN+rVV10": {"on_each_member's_sign": {"agree": 2, "disagree": 0}, "on_each_pair's_order": {"agree": 1, "disagree": 0}, "mean_difference": -0.09, "mean_absolute_difference_as_percent_of_the_mean_size": 16.2, "mean_absolute_difference_in_changes_between_members_as_percent_of_their_mean_size": 36.4}, "ωB97M-V against r²SCAN+rVV10": {"on_each_member's_sign": {"agree": 2, "disagree": 0}, "on_each_pair's_order": {"agree": 0, "disagree": 0, "too_close_to_tell": 1}, "mean_difference": -0.145, "mean_absolute_difference_as_percent_of_the_mean_size": 26.1, "mean_absolute_difference_in_changes_between_members_as_percent_of_their_mean_size": 27.3}}}]}